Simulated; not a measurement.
{"formula": "AgMo6Se6", "space_group": "C2/m", "property": "orbital make-up of the electronic states", "method": {"name": "r²SCAN+rVV10, with Löwdin's projections of the states", "program": "our DFT code", "known_error": "In our tests on 61 crystals, our DFT code and VASP agreed within 0.05 eV on a centre and 1 point on a share nine times in ten, but another choice of orbitals often changes a share by 10 to 60% of itself, and typically moves a centre by 0.1 eV, or by 0.3 for an early metal's d and 0.7 for a metal's p."}, "notes": ["Our DFT code projects the states on free atoms' orbitals, made orthogonal by Löwdin's method, and our own script averages over energy, so counts and shares are approximate.", "A shell's centre is the mean energy of the middle 80% of its filled states, over all its element's atoms, and its marks are the means around their 10% and 90% points. Its count includes its share of the bonds, so a formally empty shell has one too.", "Energies are from the Fermi level, and states are counted down to −12 eV, or −17 for Mo 4d and Se 4p. A shell may have gaps between its marks, so its centre is a mean and needn't be a level. Weight in a distant band can pull a mark far out, and the centre too.", "Densities of states are of both spins, and are converged to about 5%, except beside narrow peaks and in dips. Those at the Fermi level are averaged over about 0.1 eV, so beside a steep edge they take in its tail.", "The rest of the states lies in shells that aren't named, such as most elements' outer s, or in no orbital, as between the atoms. Most metals' empty p shells aren't projected on, so their neighbours' counts and shares take in part of that weight.", "These states are calculated without spin–orbit coupling, which would split Se 4p."], "values": {"filled_shells": {"Ag 4d": {"electrons_per_atom": 9.8, "centre_eV": -3.75, "lower_mark_eV": -4.9, "upper_mark_eV": -2.2}, "Mo 4d": {"electrons_per_atom": 5.1, "centre_eV": -2.32, "lower_mark_eV": -5.3, "upper_mark_eV": -0.6}, "Se 4p": {"electrons_per_atom": 4.4, "centre_eV": -3.06, "lower_mark_eV": -5.1, "upper_mark_eV": -0.7}}, "states_at_the_fermi_level_per_eV_per_atom": 0.33, "mean_states_per_eV_per_atom_in_ranges_from_the_fermi_level": {"−1.5 to 0 eV": 1.01, "−0.3 to 0 eV": 0.49, "0 to 0.3 eV": 0.15, "0 to 1.5 eV": 0.12}, "shares_at_the_fermi_level_percent": {"Mo 4d": 64, "Se 4p": 32, "Ag 4d": 2, "the rest": 3}, "states_at_the_fermi_level_per_eV_per_atom_of_its_element": {"Ag 4d": 0.067, "Mo 4d": 0.46, "Se 4p": 0.22}}, "structure": {"cell": {"a": 16.422, "b": 4.457, "c": 8.58, "beta": 117.11}, "sites": [["Ag", "2a", 0, 0, 0], ["Mo", "4i", 0.1484, 0, 0.378], ["Mo", "4i", 0.2854, 0, 0.7001], ["Mo", "4i", 0.3194, 0, 0.4239], ["Se", "4i", 0.1174, 0, 0.6501], ["Se", "4i", 0.184, 0, 0.1046], ["Se", "4i", 0.455, 0, 0.7399]], "relaxed_in": "r²SCAN+rVV10", "starting_structure": "a guess, made by putting other elements into another crystal's structure, and relaxing or resizing it with learned potentials"}, "ground_state": {"method": "r²SCAN+rVV10", "program": "our DFT code", "energy_above_hull_meV_per_atom": 70, "magnetic_order": "none"}, "notes_on_the_results": {"notes": ["Within 1.5 eV of the Fermi level the density of states, per eV and atom and averaged over about 0.1 eV, is highest (1.57) at −1.05 eV. It stays above half of that from −1.43 to −0.38 eV. Within 1.5 eV of the Fermi level it is lowest (0.024) at +1.00 eV."]}, "run_times": {"this_property": ["Our DFT code, r²SCAN+rVV10 single point with density of states (13 atoms, 320 k-points, 2,304-point k-mesh for the density of states): 91 s on 16 vCPUs (AMD EPYC)."]}}